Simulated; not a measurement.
{"material": "amorphous La₄₀Si₃₇Y₁₇Ti₆ oxynitride with 31% N", "family": "silicate, aluminate and oxynitride glasses", "design": {"Al": 0, "Mg": 0, "Sr": 0, "La": 40, "Y": 17, "Sc": 0, "Ta": 0, "Ti": 6, "nitrogen": 31}, "nominal_atomic_percent": {"La": 16.1, "Si": 14.89, "Y": 6.84, "Ti": 2.42, "O": 41.23, "N": 18.52}, "method": "One small cell of this glass, which a learned potential quenched from the melt. r²SCAN in the DFT code relaxed the atoms without spin, in a cell whose volume the potential had set, and HSE06 was run on the result. A gap lies between a cell's highest filled and lowest empty levels at Γ, so tail and defect states count. The formation energy is from the elements' crystals and O₂ and N₂ molecules, with no correction. The quench is many orders of magnitude faster than any real melt's, and the glass has no hydrogen or pores, so a deposited film may be denser or lighter. This composition may crystallise, unmix or lose nitrogen when it is really melted.", "check_against_measurements": "None of these values has been checked against measurements.", "atoms_in_the_cell": {"La": 13, "N": 15, "O": 34, "Si": 12, "Ti": 2, "Y": 6}, "shows_crystalline_order": false, "formation_energy_ev_per_atom": -2.81, "r2scan_gap_ev": 2.865, "hse06_gap_ev": 3.771, "relaxation": {"converged": true, "steps": 7, "energy_change_ev": -0.197, "largest_force_left_ev_per_angstrom": 0.046}, "structure_from_the_learned_potential": {"cubic_cell_side_angstrom": 10.606, "positions_angstrom": {"La": [[0.623, 2.158, 5.646], [6.91, 0.242, 2.854], [6.123, 10.099, 9.512], [9.977, 4.259, 8.888], [3.108, 4.172, 3.244], [0.314, 2.113, 1.833], [7.681, 2.098, 6.621], [4.08, 6.011, 10.461], [10.076, 5.381, 4.424], [2.053, 9.538, 9.54], [7.279, 3.264, 0.511], [7.605, 6.724, 7.987], [7.959, 7.425, 1.571]], "N": [[8.719, 6.139, 10.196], [6.761, 7.065, 3.707], [5.117, 2.566, 7.146], [1.623, 8.791, 3.132], [3.606, 10.559, 2.337], [10.213, 6.914, 8.15], [8.499, 8.28, 6.212], [4.579, 7.319, 5.89], [0.425, 8.157, 10.574], [6.115, 9.512, 4.912], [7.722, 4.543, 3.021], [3.281, 4.67, 6.251], [0.853, 0.67, 3.647], [5.128, 4.992, 4.306], [0.883, 7.776, 5.762]], "O": [[3.395, 2.197, 5.037], [8.49, 8.699, 9.472], [2.063, 6.223, 3.902], [5.701, 5.241, 7.135], [0.263, 9.921, 7.924], [5.625, 7.74, 8.603], [9.548, 2.829, 10.589], [9.027, 3.124, 4.905], [5.739, 9.155, 1.272], [8.571, 0.096, 5.077], [6.703, 2.162, 4.369], [5.557, 1.748, 1.455], [3.107, 7.308, 8.315], [4.143, 9.623, 7.654], [4.815, 3.948, 9.474], [2.968, 9.947, 4.959], [3.322, 8.21, 0.781], [7.536, 1.114, 9.875], [8.645, 9.541, 2.285], [7.278, 3.861, 8.473], [1.704, 4.526, 9.101], [0.199, 4.516, 6.463], [3.954, 0.651, 10.276], [2.564, 5.385, 1.267], [2.944, 2.452, 1.319], [6.917, 10.494, 7.154], [9.94, 7.103, 2.865], [4.319, 8.138, 3.327], [5.731, 5.529, 1.593], [2.451, 2.224, 7.394], [0.793, 3.652, 3.54], [1.075, 1.058, 10.156], [9.722, 2.055, 7.669], [8.458, 2.067, 2.443]], "Si": [[4.029, 1.221, 1.233], [7.927, 3.025, 3.685], [4.23, 8.982, 1.895], [4.377, 8.003, 7.545], [6.299, 5.484, 3.199], [5.675, 3.855, 8.091], [9.731, 7.521, 9.734], [3.569, 3.013, 6.456], [5.569, 7.971, 4.446], [4.676, 5.515, 5.812], [7.567, 9.65, 5.86], [2.246, 10.342, 3.505]], "Ti": [[10.253, 8.414, 7.018], [2.358, 7.892, 4.606]], "Y": [[4.594, 0.384, 5.954], [9.656, 0.68, 9.329], [1.66, 5.89, 7.322], [10.065, 9.263, 3.855], [1.278, 7.113, 1.729], [2.662, 2.619, 9.55]]}}, "structure_relaxed_by_dft": {"cubic_cell_side_angstrom": 10.606, "positions_angstrom": {"La": [[0.626, 2.169, 5.662], [6.913, 0.247, 2.875], [6.135, 10.104, 9.498], [9.932, 4.278, 8.9], [3.15, 4.161, 3.209], [0.307, 2.078, 1.836], [7.674, 2.102, 6.618], [4.153, 6.049, 10.501], [10.153, 5.408, 4.417], [2.04, 9.544, 9.526], [7.272, 3.248, 0.54], [7.62, 6.706, 7.932], [7.986, 7.451, 1.583]], "N": [[8.699, 6.233, 10.137], [6.764, 7.05, 3.732], [5.127, 2.558, 7.134], [1.638, 8.768, 3.141], [3.605, 10.551, 2.342], [10.265, 7.008, 8.16], [8.481, 8.275, 6.277], [4.551, 7.296, 5.876], [0.386, 8.268, 10.599], [6.106, 9.499, 4.913], [7.705, 4.521, 2.971], [3.268, 4.649, 6.276], [0.867, 0.65, 3.672], [5.148, 4.941, 4.337], [0.884, 7.745, 5.717]], "O": [[3.395, 2.178, 5.042], [8.502, 8.823, 9.464], [2.035, 6.192, 3.823], [5.679, 5.243, 7.172], [0.279, 9.927, 7.909], [5.661, 7.77, 8.541], [9.529, 2.834, 0.008], [9.021, 3.144, 4.918], [5.749, 9.149, 1.278], [8.579, 0.052, 5.06], [6.705, 2.172, 4.377], [5.528, 1.767, 1.487], [3.147, 7.283, 8.326], [4.132, 9.604, 7.619], [4.806, 3.939, 9.492], [3.001, 9.916, 4.955], [3.319, 8.212, 0.798], [7.51, 1.127, 9.879], [8.654, 9.587, 2.248], [7.27, 3.84, 8.481], [1.63, 4.513, 9.137], [0.153, 4.529, 6.509], [3.956, 0.657, 10.277], [2.59, 5.386, 1.203], [2.918, 2.428, 1.329], [6.924, 10.515, 7.134], [9.938, 7.119, 2.837], [4.313, 8.107, 3.313], [5.688, 5.528, 1.644], [2.451, 2.231, 7.4], [0.823, 3.62, 3.548], [1.07, 1.068, 10.16], [9.71, 2.041, 7.687], [8.481, 2.055, 2.472]], "Si": [[4.018, 1.218, 1.231], [7.931, 3.03, 3.694], [4.24, 8.981, 1.9], [4.379, 7.99, 7.526], [6.305, 5.479, 3.228], [5.664, 3.837, 8.109], [9.717, 7.622, 9.712], [3.582, 2.994, 6.453], [5.558, 7.958, 4.451], [4.666, 5.496, 5.826], [7.563, 9.631, 5.866], [2.265, 10.324, 3.522]], "Ti": [[10.278, 8.436, 6.985], [2.366, 7.825, 4.574]], "Y": [[4.604, 0.363, 5.946], [9.634, 0.63, 9.332], [1.651, 5.876, 7.35], [10.069, 9.258, 3.818], [1.276, 7.119, 1.678], [2.633, 2.636, 9.565]]}}, "run_times": ["a learned potential's quench at 7 K/ps in LAMMPS, 4 melts to a run, 4 runs (400 atoms): 3,181 to 3,500 s each on 4 vCPUs (AMD EPYC).", "a learned potential's quench of 6 small cells in LAMMPS (82 atoms): 276 s on 4 vCPUs (AMD EPYC).", "r²SCAN relaxation, 6 runs (77 to 82 atoms): 40 to 216 s each on 16 vCPUs (AMD EPYC).", "r²SCAN single point, 6 runs (77 to 82 atoms): 9 to 20 s each on 16 vCPUs (AMD EPYC, Intel Xeon).", "HSE06 single point, 6 runs (77 to 82 atoms): 18 to 36 s each on 16 vCPUs (AMD EPYC, Intel Xeon)."]}